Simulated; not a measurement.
{"formula": "V9S8", "space_group": "P1", "property": "a calculation that gave no result", "of": {"calculation": "a switching path"}, "method": {"name": "a switching path, for the crystal as relaxed in r²SCAN", "program": "The DFT code for the ground state"}, "notes": ["The remaining notes are on the crystal's structure and ground state.", "r²SCAN can choose the wrong magnetic order, or give one to a crystal that really has none."], "caution": "The crystal's structure or ground state is in some doubt; see the notes after the results.", "structure": {"cell": {"a": 6.93, "b": 6.479, "c": 6.722, "alpha": 87.77, "beta": 75.42, "gamma": 73.97}, "sites": [["V", "1a", 0, 0, 0], ["V", "1a", 0.0323, 0.6401, 0.2368], ["V", "1a", 0.1411, 0.8185, 0.6022], ["V", "1a", 0.1812, 0.4468, 0.8467], ["V", "1a", 0.368, 0.7227, 0.9215], ["V", "1a", 0.4922, 1.0349, 0.006], ["V", "1a", 0.5357, 0.6429, 0.2444], ["V", "1a", 0.6436, 0.8129, 0.6068], ["V", "1a", 0.8158, 0.7219, 0.9168], ["S", "1a", 0.2119, 0.9256, 0.2532], ["S", "1a", 0.3024, 0.0659, 0.7354], ["S", "1a", 0.3701, 0.4041, 0.1237], ["S", "1a", 0.4626, 0.537, 0.59], ["S", "1a", 0.7017, 0.931, 0.2573], ["S", "1a", 0.7951, 0.0646, 0.7405], ["S", "1a", 0.8755, 0.3964, 0.1113], ["S", "1a", 0.9711, 0.5392, 0.5873]], "relaxed_in": "r²SCAN", "starting_structure": "a guess, made by putting other elements into another crystal's structure, and relaxing or resizing it with learned potentials"}, "ground_state": {"method": "r²SCAN", "program": "dft", "energy_above_hull_meV_per_atom": 137, "magnetic_order": "antiferromagnetic"}, "notes_on_the_results": {"notes": ["The polarisation would be the change from a reference, a non-polar structure halfway to the reversed crystal, and each one that DFT was given couldn't be relaxed, or changed too far as it relaxed. The search found only far references, which take a large shear, or a shift of over 1.2 Å for some atom or 0.56 Å as a root mean square. A real crystal may well not switch by so long a route. Of two far references that were found, DFT was given only the one that a learned potential, PET-OMat, chose after relaxing each itself. No value here is the potential's.", "The remaining notes are on the crystal's structure and ground state.", "The crystal's relaxation moved far from the starting structure.", "Calculated moments can open a gap as narrow as this crystal's in one that is really a metal, as r²SCAN's do in TaSe₂, though a real gap may also be wider."]}, "run_times": {"this_calculation": ["The learned potential PET-OMat, screening of polarisation-switching paths (34 atoms, 2 paths): 20 s on 4 vCPUs (AMD EPYC).", "r²SCAN relaxation, 3 runs (34 atoms, spin-polarised): from 83 s (168 k-points, 2 steps) to 4.0 min (72 k-points, 7 steps) on 16 vCPUs (AMD EPYC), summing to 8.8 min.", "Together these used 2.4 vCPU-hours."]}}